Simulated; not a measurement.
{"series": "Selective deposition: Cu(dmap)₂ [bis(1-dimethylamino-2-propoxo)copper] on a layer of SiMe₃(NMe₂) [(dimethylamino)trimethylsilane] on each surface", "what_changes": "the surface", "about": "These values are gathered from the members' own records, and the series may have further members that aren't given here. A pair of members is compared in the methods that have both. The methods disagree on it if two put it in opposite orders, each by more than any stated margin, and it's otherwise too close to tell if one is within that margin. Signs are counted likewise. A percentage is null where the mean size is within the margin. Agreement between methods doesn't show that they're right.", "quantities": [{"quantity": "the whole precursor's adsorption energy on the full layer, in eV", "methods_and_checks": ["Plane-wave PAW DFT on slabs in the DFT code. Learned potentials proposed the structures, r²SCAN+rVV10 converged them, and any other method is a single point on those. Energies have no zero-point terms. Each member has the fastest of its searched reactions, by transition-state theory at 250 °C and 10 Pa, so the sort can change along the series. A product can fall back until its by-product leaves, or until a further step uses it up, which is assumed to take a second. An H atom that splits off an arriving molecule on a metal is assumed not to return. The layer is one packing in a small periodic cell, on an ideal slab, and a missing molecule repeats in every cell. A real layer has a range of gaps, and boundaries and dirt, and can spread aside to make room. A co-reactant can also change it, as by hydrolysing a silane's remaining ligands. So these numbers don't say whether a real film grows. No barrier in a layer has been checked against a measurement. Forty cases on layers were searched again, from another seed and with twice the effort. In r²SCAN+rVV10, 76 bound states moved by 0.06 eV on average (5% of the binding), and three were lower by 0.2 to 0.9 eV. 126 reactions' tops moved by 0.15 eV (13% of their mean distance from the gas's level): 12 were lower by 0.2 to 1.3 eV, and 14 higher by 0.2 to 1.0. So the fastest rate at 250 °C moved over a hundredfold on 17 of 75 faces. Both searches share their potentials and their rules for sites, and can miss the same path. These are calculated steps on ideal slabs, and no forecast of whether or where a film grows, even where the methods agree. A rule that we built on such steps called 22 of 50 published cases of selective deposition rightly (44%), where always saying “no selectivity” gets 25."], "members": [{"member": "amorphous SiO₂ with 4.1 OH per nm²", "r²SCAN+rVV10": -0.7, "rev-vdW-DF2": -0.61, "optB88-vdW": -1.01, "HSE06-D3(BJ)": -0.76}, {"member": "bare Ru(0001)", "r²SCAN+rVV10": -0.78, "rev-vdW-DF2": -0.67, "optB88-vdW": -0.98}, {"member": "methylated amorphous SiO₂ (a model of SiOCH), with 2.8 Si–CH₃ and 1.4 OH per nm²", "r²SCAN+rVV10": -0.88, "rev-vdW-DF2": -0.79, "optB88-vdW": -1.21, "HSE06-D3(BJ)": -0.98, "ωB97M-V": -1.0}], "agreement": {"margin": 0.1, "all methods": {"on_each_member's_sign": {"agree": 3, "disagree": 0}, "on_each_pair's_order": {"agree": 1, "disagree": 0, "too_close_to_tell": 2}}, "rev-vdW-DF2 against r²SCAN+rVV10": {"on_each_member's_sign": {"agree": 3, "disagree": 0}, "on_each_pair's_order": {"agree": 1, "disagree": 0, "too_close_to_tell": 2}, "mean_difference": 0.0967, "mean_absolute_difference_as_percent_of_the_mean_size": 12.3, "mean_absolute_difference_in_changes_between_members_as_percent_of_their_mean_size": 11.1}, "optB88-vdW against r²SCAN+rVV10": {"on_each_member's_sign": {"agree": 3, "disagree": 0}, "on_each_pair's_order": {"agree": 1, "disagree": 0, "too_close_to_tell": 2}, "mean_difference": -0.28, "mean_absolute_difference_as_percent_of_the_mean_size": 35.6, "mean_absolute_difference_in_changes_between_members_as_percent_of_their_mean_size": 72.2}, "HSE06-D3(BJ) against r²SCAN+rVV10": {"on_each_member's_sign": {"agree": 2, "disagree": 0}, "on_each_pair's_order": {"agree": 1, "disagree": 0}, "mean_difference": -0.08, "mean_absolute_difference_as_percent_of_the_mean_size": 10.1, "mean_absolute_difference_in_changes_between_members_as_percent_of_their_mean_size": 22.2}}}, {"quantity": "the energy of the fastest reaction's top on the full layer, from the reactants, in eV", "methods_and_checks": ["Plane-wave PAW DFT on slabs in the DFT code. Learned potentials proposed the structures, r²SCAN+rVV10 converged them, and any other method is a single point on those. Energies have no zero-point terms. Each member has the fastest of its searched reactions, by transition-state theory at 250 °C and 10 Pa, so the sort can change along the series. A product can fall back until its by-product leaves, or until a further step uses it up, which is assumed to take a second. An H atom that splits off an arriving molecule on a metal is assumed not to return. The layer is one packing in a small periodic cell, on an ideal slab, and a missing molecule repeats in every cell. A real layer has a range of gaps, and boundaries and dirt, and can spread aside to make room. A co-reactant can also change it, as by hydrolysing a silane's remaining ligands. So these numbers don't say whether a real film grows. No barrier in a layer has been checked against a measurement. Forty cases on layers were searched again, from another seed and with twice the effort. In r²SCAN+rVV10, 76 bound states moved by 0.06 eV on average (5% of the binding), and three were lower by 0.2 to 0.9 eV. 126 reactions' tops moved by 0.15 eV (13% of their mean distance from the gas's level): 12 were lower by 0.2 to 1.3 eV, and 14 higher by 0.2 to 1.0. So the fastest rate at 250 °C moved over a hundredfold on 17 of 75 faces. Both searches share their potentials and their rules for sites, and can miss the same path. These are calculated steps on ideal slabs, and no forecast of whether or where a film grows, even where the methods agree. A rule that we built on such steps called 22 of 50 published cases of selective deposition rightly (44%), where always saying “no selectivity” gets 25."], "members": [{"member": "amorphous SiO₂ with 4.1 OH per nm²", "note": "O–H* + Cu(dmap)₂ → O–Cu(dmap)* + Hdmap.", "r²SCAN+rVV10": 1.23, "rev-vdW-DF2": 1.35, "optB88-vdW": 0.86, "HSE06-D3(BJ)": 1.2}, {"member": "bare Ru(0001)", "note": "Cu(dmap)₂ → Cu(dmap)* + dmap*. Its top is a constrained structure, and no saddle. Somewhere on its path inhibitors have moved across the face, with no barrier calculated for that.", "r²SCAN+rVV10": 0.21, "rev-vdW-DF2": 0.24, "optB88-vdW": -0.3}, {"member": "methylated amorphous SiO₂ (a model of SiOCH), with 2.8 Si–CH₃ and 1.4 OH per nm²", "note": "O–H* + Cu(dmap)₂ → O–Cu(dmap)* + Hdmap.", "r²SCAN+rVV10": -0.28, "rev-vdW-DF2": -0.16, "optB88-vdW": -0.6, "HSE06-D3(BJ)": -0.38, "ωB97M-V": -0.45}], "agreement": {"margin": 0.1, "all methods": {"on_each_member's_sign": {"agree": 2, "disagree": 1}, "on_each_pair's_order": {"agree": 3, "disagree": 0}}, "rev-vdW-DF2 against r²SCAN+rVV10": {"on_each_member's_sign": {"agree": 3, "disagree": 0}, "on_each_pair's_order": {"agree": 3, "disagree": 0}, "mean_difference": 0.09, "mean_absolute_difference_as_percent_of_the_mean_size": 15.7, "mean_absolute_difference_in_changes_between_members_as_percent_of_their_mean_size": 6.0}, "optB88-vdW against r²SCAN+rVV10": {"on_each_member's_sign": {"agree": 2, "disagree": 1}, "on_each_pair's_order": {"agree": 3, "disagree": 0}, "mean_difference": -0.4, "mean_absolute_difference_as_percent_of_the_mean_size": 69.8, "mean_absolute_difference_in_changes_between_members_as_percent_of_their_mean_size": 12.6}, "HSE06-D3(BJ) against r²SCAN+rVV10": {"on_each_member's_sign": {"agree": 2, "disagree": 0}, "on_each_pair's_order": {"agree": 1, "disagree": 0}, "mean_difference": -0.065, "mean_absolute_difference_as_percent_of_the_mean_size": 8.6, "mean_absolute_difference_in_changes_between_members_as_percent_of_their_mean_size": 4.6}}}, {"quantity": "the whole precursor's adsorption energy on the layer with one molecule missing, in eV", "methods_and_checks": ["Plane-wave PAW DFT on slabs in the DFT code. Learned potentials proposed the structures, r²SCAN+rVV10 converged them, and any other method is a single point on those. Energies have no zero-point terms. Each member has the fastest of its searched reactions, by transition-state theory at 250 °C and 10 Pa, so the sort can change along the series. A product can fall back until its by-product leaves, or until a further step uses it up, which is assumed to take a second. An H atom that splits off an arriving molecule on a metal is assumed not to return. The layer is one packing in a small periodic cell, on an ideal slab, and a missing molecule repeats in every cell. A real layer has a range of gaps, and boundaries and dirt, and can spread aside to make room. A co-reactant can also change it, as by hydrolysing a silane's remaining ligands. So these numbers don't say whether a real film grows. No barrier in a layer has been checked against a measurement. Forty cases on layers were searched again, from another seed and with twice the effort. In r²SCAN+rVV10, 76 bound states moved by 0.06 eV on average (5% of the binding), and three were lower by 0.2 to 0.9 eV. 126 reactions' tops moved by 0.15 eV (13% of their mean distance from the gas's level): 12 were lower by 0.2 to 1.3 eV, and 14 higher by 0.2 to 1.0. So the fastest rate at 250 °C moved over a hundredfold on 17 of 75 faces. Both searches share their potentials and their rules for sites, and can miss the same path. These are calculated steps on ideal slabs, and no forecast of whether or where a film grows, even where the methods agree. A rule that we built on such steps called 22 of 50 published cases of selective deposition rightly (44%), where always saying “no selectivity” gets 25."], "members": [{"member": "amorphous SiO₂ with 4.1 OH per nm²", "r²SCAN+rVV10": -1.11, "rev-vdW-DF2": -0.97, "optB88-vdW": -1.43, "HSE06-D3(BJ)": -1.13, "ωB97M-V": -1.25}, {"member": "bare Ru(0001)", "r²SCAN+rVV10": -2.31, "rev-vdW-DF2": -2.03, "optB88-vdW": -2.43}], "agreement": {"margin": 0.1, "all methods": {"on_each_member's_sign": {"agree": 2, "disagree": 0}, "on_each_pair's_order": {"agree": 1, "disagree": 0}}, "rev-vdW-DF2 against r²SCAN+rVV10": {"on_each_member's_sign": {"agree": 2, "disagree": 0}, "on_each_pair's_order": {"agree": 1, "disagree": 0}, "mean_difference": 0.21, "mean_absolute_difference_as_percent_of_the_mean_size": 12.3, "mean_absolute_difference_in_changes_between_members_as_percent_of_their_mean_size": 11.7}, "optB88-vdW against r²SCAN+rVV10": {"on_each_member's_sign": {"agree": 2, "disagree": 0}, "on_each_pair's_order": {"agree": 1, "disagree": 0}, "mean_difference": -0.22, "mean_absolute_difference_as_percent_of_the_mean_size": 12.9, "mean_absolute_difference_in_changes_between_members_as_percent_of_their_mean_size": 16.7}}}, {"quantity": "the energy of the fastest reaction's top on the layer with one molecule missing, from the reactants, in eV", "methods_and_checks": ["Plane-wave PAW DFT on slabs in the DFT code. Learned potentials proposed the structures, r²SCAN+rVV10 converged them, and any other method is a single point on those. Energies have no zero-point terms. Each member has the fastest of its searched reactions, by transition-state theory at 250 °C and 10 Pa, so the sort can change along the series. A product can fall back until its by-product leaves, or until a further step uses it up, which is assumed to take a second. An H atom that splits off an arriving molecule on a metal is assumed not to return. The layer is one packing in a small periodic cell, on an ideal slab, and a missing molecule repeats in every cell. A real layer has a range of gaps, and boundaries and dirt, and can spread aside to make room. A co-reactant can also change it, as by hydrolysing a silane's remaining ligands. So these numbers don't say whether a real film grows. No barrier in a layer has been checked against a measurement. Forty cases on layers were searched again, from another seed and with twice the effort. In r²SCAN+rVV10, 76 bound states moved by 0.06 eV on average (5% of the binding), and three were lower by 0.2 to 0.9 eV. 126 reactions' tops moved by 0.15 eV (13% of their mean distance from the gas's level): 12 were lower by 0.2 to 1.3 eV, and 14 higher by 0.2 to 1.0. So the fastest rate at 250 °C moved over a hundredfold on 17 of 75 faces. Both searches share their potentials and their rules for sites, and can miss the same path. These are calculated steps on ideal slabs, and no forecast of whether or where a film grows, even where the methods agree. A rule that we built on such steps called 22 of 50 published cases of selective deposition rightly (44%), where always saying “no selectivity” gets 25."], "members": [{"member": "amorphous SiO₂ with 4.1 OH per nm²", "note": "O–H* + Cu(dmap)₂ → O–Cu(dmap)* + Hdmap.", "r²SCAN+rVV10": -0.23, "rev-vdW-DF2": 0.08, "optB88-vdW": -0.46, "HSE06-D3(BJ)": -0.17, "ωB97M-V": -0.46}, {"member": "bare Ru(0001)", "note": "Cu(dmap)₂ → C₁₀H₂₃CuN₂O₂* + H*, by C–H scission.", "r²SCAN+rVV10": -1.45, "rev-vdW-DF2": -1.17, "optB88-vdW": -1.5}], "agreement": {"margin": 0.1, "all methods": {"on_each_member's_sign": {"agree": 1, "disagree": 0, "too_close_to_tell": 1}, "on_each_pair's_order": {"agree": 1, "disagree": 0}}, "rev-vdW-DF2 against r²SCAN+rVV10": {"on_each_member's_sign": {"agree": 1, "disagree": 0, "too_close_to_tell": 1}, "on_each_pair's_order": {"agree": 1, "disagree": 0}, "mean_difference": 0.295, "mean_absolute_difference_as_percent_of_the_mean_size": 35.1, "mean_absolute_difference_in_changes_between_members_as_percent_of_their_mean_size": 2.5}, "optB88-vdW against r²SCAN+rVV10": {"on_each_member's_sign": {"agree": 2, "disagree": 0}, "on_each_pair's_order": {"agree": 1, "disagree": 0}, "mean_difference": -0.14, "mean_absolute_difference_as_percent_of_the_mean_size": 16.7, "mean_absolute_difference_in_changes_between_members_as_percent_of_their_mean_size": 14.8}}}]}